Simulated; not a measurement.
{"subject": "Diffusion of N along the Σ3 (112)[1-10] symmetric tilt boundary of Rh (fcc)", "series": ["Solutes and the host's own atoms diffusing along the Σ3 (112)[1-10] symmetric tilt boundary of Rh (fcc), in which the moving element changes", "Diffusion of N along grain boundaries of Rh (fcc), in which the boundary changes", "Diffusion of N along the Σ3 (112)[1-10] symmetric tilt boundary of metals, in which the host changes"], "method": "Plane-wave PAW r²SCAN, at a cutoff of 510 eV, with no spin–orbit coupling, zero-point energy, tunnelling or entropy. The periodic cell has 128 sites and one defect, 8.5 Å from its images. Its size is fixed, as are the atoms at its second boundary, 12.6 Å away. The perfect crystal's cell has 108 sites, and meshes that are about as dense. A learned potential proposed the defect's forms and the hops between them, some of several atoms at once, within about 4.5 Å of the boundary. An optimiser of ours then relaxed on r²SCAN's forces the forms that might be lowest, and the forms and saddles of the lowest routes, aiming at 0.03 eV/Å, on 5 k-points and with a Gaussian smearing of 0.25 eV. Those runs had no spin. For some lesser hop it found only a path that stays under the route's top, and no saddle. Hops in which atoms pass from site to site in a ring round the cell were left out. Each relaxed hop was traced from end to end, in steps that move no atom by more than about 1 Å, so a short one may have no points but its ends and its top. No frequencies were calculated. Each energy is a single point on 33 k-points, with a search for lower electronic states, extrapolated from a smearing of 0.15 eV. There the program solves a few k-points and interpolates to the rest, and the search's trials take a coarser mesh. The other methods are such single points on r²SCAN's deciding structures, on 33 k-points, scaled to their own volume of Rh: PBEsol (480 eV, lengths × 0.9943) and RPBE (480 eV, lengths × 1.0142). Lengths, charges and moments are r²SCAN's. A route is a chain of hops that carries N on without end, at least partly along the named direction, and its migration barrier is its highest point over that defect's lowest form. Each activation energy counts from the lowest state in its own cell, so where the boundary binds the mover it can have a higher one than the crystal and still carry more. An activation energy adds the cost of forming that defect from the lowest state of N in the same cell, with the host's atoms taken from or given to the perfect crystal. N was made to travel only as an interstitial.", "known_errors": "In random cases without a gap, a second search, twice as hard and on another potential, changed the easiest direction's value by 0.03 eV on average (2% of the mean value), and by over 0.1 eV in 4 of 32, and the other direction's by 0.02 eV on average (1% of the mean value), and by over 0.1 eV in 3 of 32. In tests, mostly of metals' grain boundaries, a new search in a cell of about twice the area changed the easiest direction's value by 0.15 eV on average (8% of the mean value), and by over 0.1 eV in 7 of 12, and the other direction's by 0.13 eV on average (6% of the mean value), and by over 0.1 eV in 3 of 11. One ordered boundary or interface at 0 K isn't a real one, which is more disordered and has many routes.", "lab_check": "This sort missed its lab check, of activation energies in metals. Differences between guests in one metal were off by 0.41 eV, or 148% of their measured size. Differences between metals' self-diffusion were off by 0.50 eV, or 54% of their measured size. Most guests' measurements are of the triple product, which includes segregation, and were compared with the route's top over the guest in the perfect crystal. The median of three of our higher-energy boundaries stood for a polycrystal. Each was taken in its easiest direction, though a real polycrystal needs the harder ones too.", "clean_boundary": {"method": "r²SCAN", "crystal": "fcc", "sigma": 3, "disorientation_deg": 60.0, "energy_J_m2": 0.969, "excess_volume_A": 0.21, "work_of_separation_J_m2": 4.25, "roomiest_hole_radius_A": 2.03, "roomiest_hole_radius_in_the_bulk_A": 1.9, "repeat_in_coincidence_cells": 1, "found_by": "A search of 2,551 trials on interatomic potentials, ranked by the learned PET-MAD, varied the grains' slide, the boundary's number of atoms and its repeat, at the crystal's composition. r²SCAN relaxed the lowest candidates, and this is the lowest of those that ended soundly, or the simplest that ties with it."}, "in_the_perfect_crystal": [{"defect": "N on a site", "searched": {"PET-MAD": {"starts": 5, "forms": 2}, "r²SCAN": {"forms": 2}}, "forms": [{"form": "A", "N": {"neighbours_A": {"Rh": [1.96, 1.97, 1.97, 1.97, 1.97]}, "next_atom_beyond_those_A": 3.33, "Voronoi_volume_A3": 10.8, "from_the_nearest_Rh_site_A": 1.89, "Bader_charge_e": -0.85}, "over_the_lowest_form_eV": {"r²SCAN": 0.0}}], "lowest_form_over_the_lowest_state_of_N_here_eV": {"r²SCAN": 0.94, "PBEsol": 1.16, "RPBE": 0.86}}, {"defect": "N as an interstitial", "searched": {"PET-MAD": {"starts": 23, "forms": 2, "paths": 8}, "r²SCAN": {"forms": 2, "paths": 1}}, "forms": [{"form": "A", "N": {"neighbours_A": {"Rh": [2.0, 2.0, 2.0, 2.0, 2.0, 2.0]}, "next_atom_beyond_those_A": 3.35, "Voronoi_volume_A3": 8.0, "Bader_charge_e": -0.91}, "over_the_lowest_form_eV": {"r²SCAN": 0.0}}, {"form": "B", "N": {"neighbours_A": {"Rh": [1.86, 1.86, 1.86, 1.86]}, "next_atom_beyond_those_A": 3.18, "Voronoi_volume_A3": 9.7, "Bader_charge_e": -0.79}, "over_the_lowest_form_eV": {"r²SCAN": 0.11}}], "lowest_form_over_the_lowest_state_of_N_here_eV": {"r²SCAN": 0.0, "PBEsol": 0.0, "RPBE": 0.0}, "main_hops": [{"hop": 1, "between_forms": ["A", "B"], "atoms_that_move_A": [["N", 1.64]], "N_at_the_top": {"neighbours_A": {"Rh": [1.82, 1.82, 1.82]}, "next_atom_beyond_those_A": 2.45, "Voronoi_volume_A3": 9.1, "Bader_charge_e": -0.81}, "top_over_its_two_ends_eV": {"r²SCAN": [1.24, 1.13]}, "top_over_the_lowest_form_eV": {"r²SCAN": 1.24}}], "lowest_route_in_any_direction": {"hops_in_a_repeat": 2, "repeat_A": 2.69, "highest_hop": 1, "migration_barrier_eV": {"r²SCAN": 1.24, "PBEsol": 1.4, "RPBE": 1.13}}}], "at_the_boundary": [{"defect": "N on a site", "searched": {"PET-MAD": {"starts": 22, "forms": 7}, "r²SCAN": {"forms": 2}}, "forms": [{"form": "A", "N": {"height_A": 0.08, "neighbours_A": {"Rh": [1.92, 1.94, 1.94, 1.95]}, "next_atom_beyond_those_A": 3.19, "Voronoi_volume_A3": 12.5, "from_the_nearest_Rh_site_A": 1.61, "Bader_charge_e": -0.78}, "over_the_lowest_form_eV": {"r²SCAN": 0.0}}], "lowest_form_over_the_lowest_state_of_N_here_eV": {"r²SCAN": 0.77, "PBEsol": 0.94, "RPBE": 0.66}}, {"defect": "N as an interstitial", "searched": {"PET-MAD": {"starts": 68, "forms": 22, "paths": 508}, "r²SCAN": {"forms": 15, "paths": 9, "further_tops_looked_at": 16}}, "forms": [{"form": "A", "N": {"height_A": 0.11, "neighbours_A": {"Rh": [1.95, 1.98, 2.01, 2.01, 2.02]}, "next_atom_beyond_those_A": 3.23, "Voronoi_volume_A3": 10.1, "Bader_charge_e": -0.85}, "over_the_lowest_form_eV": {"r²SCAN": 0.0}}, {"form": "B", "N": {"height_A": 1.33, "neighbours_A": {"Rh": [1.93, 1.97, 1.97, 1.98, 1.98]}, "next_atom_beyond_those_A": 2.76, "Voronoi_volume_A3": 9.1, "Bader_charge_e": -0.86}, "over_the_lowest_form_eV": {"r²SCAN": 0.16}}, {"form": "C", "N": {"height_A": 0.34, "neighbours_A": {"Rh": [2.0, 2.01, 2.01, 2.08, 2.08]}, "next_atom_beyond_those_A": 2.48, "Voronoi_volume_A3": 9.2, "Bader_charge_e": -0.87}, "over_the_lowest_form_eV": {"r²SCAN": 0.19}}, {"form": "D", "N": {"height_A": 0.5, "neighbours_A": {"Rh": [1.98, 2.02, 2.08, 2.08, 2.09]}, "next_atom_beyond_those_A": 2.57, "Voronoi_volume_A3": 9.3, "Bader_charge_e": -0.86}, "over_the_lowest_form_eV": {"r²SCAN": 0.32}}, {"form": "E", "N": {"height_A": 1.33, "neighbours_A": {"Rh": [1.84, 1.85, 1.85, 1.88]}, "next_atom_beyond_those_A": 3.05, "Voronoi_volume_A3": 9.8, "Bader_charge_e": -0.8}, "over_the_lowest_form_eV": {"r²SCAN": 0.99}}], "lowest_form_over_the_lowest_state_of_N_here_eV": {"r²SCAN": 0.0, "PBEsol": 0.0, "RPBE": 0.0}, "main_hops": [{"hop": 1, "between_forms": ["C", "D"], "atoms_that_move_A": [["N", 0.6]], "N_at_the_top": {"height_A": 0.46, "neighbours_A": {"Rh": [2.0, 2.0, 2.06, 2.07, 2.25, 2.4]}, "next_atom_beyond_those_A": 2.57, "Voronoi_volume_A3": 9.3, "Bader_charge_e": -0.87}, "top_over_its_two_ends_eV": {"r²SCAN": [0.15, 0.02]}, "top_over_the_lowest_form_eV": {"r²SCAN": 0.34}}, {"hop": 2, "between_forms": ["A", "B"], "atoms_that_move_A": [["N", 1.9]], "N_at_the_top": {"height_A": 0.4, "neighbours_A": {"Rh": [1.93, 1.97, 1.98, 1.99]}, "next_atom_beyond_those_A": 2.5, "Voronoi_volume_A3": 9.8, "Bader_charge_e": -0.83}, "top_over_its_two_ends_eV": {"r²SCAN": [0.44, 0.29]}, "top_over_the_lowest_form_eV": {"r²SCAN": 0.44}}, {"hop": 3, "between_forms": ["E", "C"], "atoms_that_move_A": [["N", 1.77]], "N_at_the_top": {"height_A": 0.59, "neighbours_A": {"Rh": [1.82, 1.82, 1.83]}, "next_atom_beyond_those_A": 2.39, "Voronoi_volume_A3": 10.5, "Bader_charge_e": -0.77}, "top_over_its_two_ends_eV": {"r²SCAN": [0.42, 1.22]}, "top_over_the_lowest_form_eV": {"r²SCAN": 1.41}}, {"hop": 4, "between_forms": ["B", "E"], "atoms_that_move_A": [["N", 1.48]], "N_at_the_top": {"height_A": 1.25, "neighbours_A": {"Rh": [1.83, 1.83, 1.84]}, "next_atom_beyond_those_A": 2.28, "Voronoi_volume_A3": 9.6, "Bader_charge_e": -0.81}, "top_over_its_two_ends_eV": {"r²SCAN": [1.28, 0.44]}, "top_over_the_lowest_form_eV": {"r²SCAN": 1.44}}], "lowest_route_along_[1-10]": {"hops_in_a_repeat": 2, "repeat_A": {"[1-10]": 2.69, "[11-1]": 0.0}, "highest_hop": 2, "migration_barrier_eV": {"r²SCAN": 0.44, "PBEsol": 0.39, "RPBE": 0.39}}, "lowest_route_along_[11-1]": {"hops_in_a_repeat": 10, "repeat_A": {"[1-10]": 5.38, "[11-1]": 6.58}, "highest_hop": 4, "migration_barrier_eV": {"r²SCAN": 1.44, "PBEsol": 1.53, "RPBE": 1.24}}}], "result": {"in the perfect crystal": {"carried_in_r²SCAN_by": "N as an interstitial", "activation_energy_eV": {"r²SCAN": 1.24, "PBEsol": 1.4, "RPBE": 1.13}}, "along [1-10]": {"carried_in_r²SCAN_by": "N as an interstitial", "activation_energy_eV": {"r²SCAN": 0.44, "PBEsol": 0.39, "RPBE": 0.39}}, "along [11-1]": {"carried_in_r²SCAN_by": "N as an interstitial", "activation_energy_eV": {"r²SCAN": 1.44, "PBEsol": 1.53, "RPBE": 1.24}}, "segregation_energy_eV_negative_if_bound": {"r²SCAN": -0.78, "PBEsol": -0.74, "RPBE": -0.65}, "easiest_top_over_the_lowest_state_in_the_perfect_crystal_eV": {"r²SCAN": -0.34, "PBEsol": -0.35, "RPBE": -0.26}, "easiest_direction_less_the_perfect_crystal_eV": {"r²SCAN": -0.79, "PBEsol": -1.0, "RPBE": -0.74}, "agreement": "The methods agree on the sign. In r²SCAN, PBEsol and RPBE the activation energy is lower along the boundary. They span 0.26 eV, or 26% of the largest.", "with_the_segregation_energy_counted": {"about": "That difference plus the segregation energy is the change in the activation energy of the flux of N, while it's dilute and in equilibrium with the perfect crystal. A strongly bound one soon fills its sites, and then gains less.", "easiest_direction_less_the_perfect_crystal_eV": {"r²SCAN": -1.58, "PBEsol": -1.74, "RPBE": -1.39}, "agreement": "The methods agree on the sign. In r²SCAN, PBEsol and RPBE that flux has a lower activation energy along the boundary. They span 0.35 eV, or 20% of the largest."}, "log10_rates": {"about": "The common logarithm of (kT/h) exp(−E/kT), per second, with that activation energy as E. The prefactor is assumed, and entropies and correlation are left out, so it may be off by a few powers of ten.", "at_100_C": {"easiest direction": {"r²SCAN": 6.9, "PBEsol": 7.6, "RPBE": 7.6, "spread": 0.7}, "perfect crystal": {"r²SCAN": -3.9, "PBEsol": -6.0, "RPBE": -2.4, "spread": 3.6}}, "at_400_C": {"easiest direction": {"r²SCAN": 9.9, "PBEsol": 10.2, "RPBE": 10.2, "spread": 0.3}, "perfect crystal": {"r²SCAN": 3.9, "PBEsol": 2.7, "RPBE": 4.7, "spread": 2.0}}}}, "structures": {"of": "N as an interstitial, at the boundary, relaxed in r²SCAN", "cell_A": [[5.3749, 6.5829, 0.0], [-5.3749, 6.5829, 0.0], [0.0, 0.0, 25.2378]], "boundary_at_z_A": 12.62, "symbols": "Rh Rh Rh Rh Rh Rh Rh Rh Rh Rh Rh Rh Rh Rh Rh Rh Rh Rh Rh Rh Rh Rh Rh Rh Rh Rh Rh Rh Rh Rh Rh Rh Rh Rh Rh Rh Rh Rh Rh Rh Rh Rh Rh Rh Rh Rh Rh Rh Rh Rh Rh Rh Rh Rh Rh Rh Rh Rh Rh Rh Rh Rh Rh Rh Rh Rh Rh Rh Rh Rh Rh Rh Rh Rh Rh Rh Rh Rh Rh Rh Rh Rh Rh Rh Rh Rh Rh Rh Rh Rh Rh Rh Rh Rh Rh Rh Rh Rh Rh Rh Rh Rh Rh Rh Rh Rh Rh Rh Rh Rh Rh Rh Rh Rh Rh Rh Rh Rh Rh Rh Rh Rh Rh Rh Rh Rh Rh Rh N", "lowest_form_A": [[-2.02, 8.16, 0.53], [-0.67, 12.62, 1.35], [-2.02, 10.4, 1.97], [-2.02, 7.1, 23.27], [-0.67, 9.33, 23.89], [-2.02, 11.45, 24.7], [0.67, 1.58, 0.53], [2.02, 6.04, 1.35], [0.67, 3.81, 1.97], [0.67, 0.52, 23.27], [2.02, 2.74, 23.89], [0.67, 4.87, 24.7], [0.67, 8.16, 0.53], [2.02, 12.62, 1.35], [0.67, 10.4, 1.97], [0.67, 7.1, 23.27], [2.02, 9.33, 23.89], [0.67, 11.45, 24.7], [3.36, 8.16, 0.53], [4.7, 12.62, 1.35], [3.36, 10.4, 1.97], [3.36, 7.1, 23.27], [4.7, 9.33, 23.89], [3.36, 11.45, 24.7], [-0.67, 8.22, 2.81], [-2.02, 12.59, 3.63], [-0.68, 10.4, 4.33], [-2.02, 8.21, 5.14], [-0.67, 12.59, 5.93], [-2.01, 10.39, 6.67], [-0.67, 8.19, 7.45], [-2.01, 12.58, 8.26], [-0.67, 10.38, 8.98], [-2.01, 8.16, 9.76], [-0.67, 12.58, 10.62], [-2.0, 10.38, 11.31], [-0.66, 8.21, 12.08], [-0.64, 11.66, 13.16], [-2.0, 7.17, 14.02], [-0.68, 9.43, 14.6], [-2.01, 11.59, 15.46], [-0.68, 7.2, 16.31], [-2.02, 9.39, 16.97], [-0.67, 11.56, 17.78], [-2.02, 7.16, 18.6], [-0.67, 9.36, 19.3], [-2.02, 11.54, 20.1], [-0.67, 7.14, 20.92], [-2.02, 9.33, 21.6], [-0.67, 11.53, 22.43], [2.02, 1.64, 2.81], [0.67, 6.0, 3.63], [2.02, 3.81, 4.33], [0.67, 1.62, 5.14], [2.01, 6.01, 5.94], [0.67, 3.8, 6.67], [2.01, 1.61, 7.46], [0.67, 6.0, 8.26], [2.01, 3.8, 8.97], [0.66, 1.58, 9.76], [2.01, 6.04, 10.54], [0.65, 3.8, 11.31], [2.01, 1.5, 12.05], [2.01, 5.32, 13.05], [0.65, 0.59, 14.02], [2.01, 2.81, 14.61], [0.66, 5.01, 15.46], [2.01, 0.62, 16.3], [0.67, 2.81, 16.97], [2.01, 4.98, 17.78], [0.67, 0.58, 18.6], [2.01, 2.78, 19.29], [0.67, 4.96, 20.1], [2.02, 0.56, 20.92], [0.67, 2.75, 21.6], [2.02, 4.94, 22.43], [2.02, 8.22, 2.81], [0.67, 12.59, 3.63], [2.02, 10.4, 4.33], [0.67, 8.2, 5.14], [2.01, 12.59, 5.93], [0.68, 10.39, 6.65], [2.01, 8.19, 7.45], [0.67, 12.57, 8.25], [2.01, 10.37, 8.96], [0.66, 8.19, 9.79], [2.01, 12.55, 10.57], [0.67, 10.37, 11.3], [2.01, 8.23, 12.09], [2.01, 11.65, 13.14], [0.65, 7.22, 14.05], [2.01, 9.43, 14.59], [0.67, 11.57, 15.45], [2.01, 7.2, 16.3], [0.67, 9.38, 16.97], [2.01, 11.56, 17.78], [0.67, 7.16, 18.6], [2.01, 9.36, 19.29], [0.67, 11.55, 20.1], [2.02, 7.14, 20.92], [0.67, 9.33, 21.6], [2.02, 11.53, 22.43], [4.7, 8.22, 2.81], [3.36, 12.59, 3.63], [4.7, 10.4, 4.33], [3.36, 8.2, 5.14], [4.7, 12.59, 5.93], [3.35, 10.39, 6.65], [4.7, 8.19, 7.45], [3.36, 12.57, 8.25], [4.7, 10.38, 8.98], [3.36, 8.19, 9.79], [4.7, 12.58, 10.62], [3.36, 10.37, 11.3], [4.68, 8.21, 12.08], [4.67, 11.66, 13.16], [3.38, 7.22, 14.05], [4.7, 9.43, 14.6], [3.36, 11.57, 15.45], [4.71, 7.2, 16.31], [3.36, 9.38, 16.97], [4.7, 11.56, 17.78], [3.36, 7.16, 18.6], [4.7, 9.36, 19.3], [3.36, 11.55, 20.1], [4.7, 7.14, 20.92], [3.36, 9.33, 21.6], [4.7, 11.53, 22.43], [2.01, 3.4, 12.72]], "top_of_the_easiest_route_A": [[-2.02, 8.16, 0.53], [-0.67, 12.62, 1.35], [-2.02, 10.4, 1.97], [-2.02, 7.1, 23.27], [-0.67, 9.33, 23.89], [-2.02, 11.45, 24.7], [0.67, 1.58, 0.53], [2.02, 6.04, 1.35], [0.67, 3.81, 1.97], [0.67, 0.52, 23.27], [2.02, 2.74, 23.89], [0.67, 4.87, 24.7], [0.67, 8.16, 0.53], [2.02, 12.62, 1.35], [0.67, 10.4, 1.97], [0.67, 7.1, 23.27], [2.02, 9.33, 23.89], [0.67, 11.45, 24.7], [3.36, 8.16, 0.53], [4.7, 12.62, 1.35], [3.36, 10.4, 1.97], [3.36, 7.1, 23.27], [4.7, 9.33, 23.89], [3.36, 11.45, 24.7], [-0.68, 8.22, 2.81], [-2.02, 12.6, 3.64], [-0.68, 10.41, 4.33], [-2.02, 8.22, 5.14], [-0.68, 12.61, 5.94], [-2.02, 10.4, 6.66], [-0.68, 8.21, 7.45], [-2.02, 12.6, 8.26], [-0.68, 10.41, 8.96], [-2.02, 8.2, 9.78], [-0.67, 12.61, 10.62], [-1.98, 10.41, 11.23], [-0.67, 8.26, 12.08], [-0.68, 11.6, 13.15], [-2.0, 7.14, 14.0], [-0.67, 9.38, 14.61], [-1.99, 11.56, 15.47], [-0.67, 7.17, 16.29], [-2.0, 9.36, 17.0], [-0.66, 11.54, 17.78], [-2.01, 7.14, 18.6], [-0.65, 9.34, 19.31], [-2.01, 11.53, 20.1], [-0.67, 7.13, 20.91], [-2.01, 9.32, 21.6], [-0.67, 11.52, 22.43], [2.01, 1.64, 2.81], [0.67, 6.01, 3.64], [2.01, 3.82, 4.33], [0.67, 1.64, 5.14], [2.01, 6.03, 5.94], [0.66, 3.82, 6.66], [2.01, 1.63, 7.45], [0.66, 6.02, 8.26], [2.0, 3.83, 8.96], [0.65, 1.6, 9.75], [2.01, 6.05, 10.59], [0.61, 3.84, 11.25], [2.03, 1.68, 12.07], [2.02, 5.11, 13.08], [0.66, 0.54, 13.98], [2.02, 2.74, 14.74], [0.66, 5.0, 15.47], [2.02, 0.57, 16.29], [0.68, 2.77, 17.0], [2.02, 4.96, 17.78], [0.68, 0.56, 18.59], [2.02, 2.76, 19.3], [0.68, 4.95, 20.1], [2.02, 0.55, 20.91], [0.67, 2.74, 21.6], [2.02, 4.94, 22.43], [2.01, 8.22, 2.81], [0.67, 12.6, 3.64], [2.01, 10.41, 4.32], [0.67, 8.22, 5.14], [2.01, 12.61, 5.94], [0.66, 10.4, 6.66], [2.0, 8.21, 7.45], [0.67, 12.6, 8.26], [2.01, 10.4, 8.96], [0.66, 8.21, 9.79], [2.0, 12.61, 10.61], [0.67, 10.4, 11.28], [2.01, 8.26, 12.08], [2.01, 11.61, 13.15], [0.68, 7.19, 14.0], [2.04, 9.38, 14.6], [0.68, 11.53, 15.45], [2.02, 7.17, 16.28], [0.68, 9.35, 16.97], [2.02, 11.54, 17.78], [0.68, 7.14, 18.59], [2.02, 9.34, 19.3], [0.68, 11.53, 20.1], [2.02, 7.13, 20.91], [0.68, 9.32, 21.6], [2.02, 11.52, 22.43], [4.7, 8.22, 2.81], [3.36, 12.6, 3.64], [4.7, 10.41, 4.33], [3.35, 8.22, 5.14], [4.69, 12.61, 5.94], [3.35, 10.41, 6.64], [4.69, 8.21, 7.45], [3.35, 12.6, 8.26], [4.68, 10.4, 8.97], [3.34, 8.2, 9.78], [4.68, 12.63, 10.62], [3.33, 10.4, 11.27], [4.66, 8.2, 12.05], [4.65, 11.68, 13.14], [3.36, 7.15, 14.0], [4.73, 9.41, 14.52], [3.36, 11.54, 15.45], [4.71, 7.17, 16.28], [3.38, 9.36, 16.95], [4.7, 11.54, 17.78], [3.37, 7.14, 18.59], [4.7, 9.34, 19.3], [3.36, 11.53, 20.1], [4.71, 7.13, 20.91], [3.36, 9.32, 21.6], [4.7, 11.52, 22.43], [1.31, 3.27, 13.02]]}, "run_times": ["search for forms and paths on the learned potential PET-MAD, 20 runs (108 to 129 atoms): 1 to 2,100 s each on 8 vCPUs (AMD EPYC, AMD EPYC 9755, Intel Xeon).", "search for forms and paths on the learned potential PET-MAD, 3 runs (108 to 129 atoms): 20 to 3,673 s each on 16 vCPUs (AMD EPYC 9755, Intel Xeon, Intel Xeon 6975P-C).", "r²SCAN relaxations of forms, paths and saddles in the DFT code, 43 runs (108 to 129 atoms): 150 to 24,428 s each on 8 vCPUs (AMD EPYC, AMD EPYC 9755, Intel Xeon, Intel Xeon 6975P-C).", "force constants on the learned potential PET-MAD, from which DFT's optimiser starts, 2 runs (108 to 128 atoms): 39 to 59 s each on 8 vCPUs (AMD EPYC 9755).", "r²SCAN relaxations of forms, paths and saddles in the DFT code, 2 runs (108 to 128 atoms): 13 to 15 s each on one H100.", "r²SCAN single point, with a search for lower electronic states, in the DFT code, 15 runs (108 to 129 atoms): 38 to 67 s each on one H100.", "PBEsol stresses of the perfect crystal, for its lattice, in the DFT code (1 atoms): 6 s on 16 vCPUs (AMD EPYC).", "PBEsol single point, with a search for lower electronic states, in the DFT code, 6 runs (108 to 129 atoms): 25 to 39 s each on one H100.", "RPBE stresses of the perfect crystal, for its lattice, in the DFT code (1 atoms): 5 s on 16 vCPUs (AMD EPYC).", "RPBE single point, with a search for lower electronic states, in the DFT code, 6 runs (108 to 129 atoms): 27 to 35 s each on one H100.", "r²SCAN single point, with a search for lower electronic states, in the DFT code (128 atoms): 1,334 s on 16 vCPUs (Intel Xeon).", "PBEsol single point, with a search for lower electronic states, in the DFT code, 3 runs (109 to 128 atoms): 154 to 514 s each on 16 vCPUs (AMD EPYC).", "RPBE single point, with a search for lower electronic states, in the DFT code, 3 runs (109 to 128 atoms): 165 to 866 s each on 16 vCPUs (AMD EPYC, Intel Xeon).", "PBEsol single point, with a search for lower electronic states, in the DFT code (108 atoms): 21 s on one H200.", "RPBE single point, with a search for lower electronic states, in the DFT code (108 atoms): 22 s on one H200."]}